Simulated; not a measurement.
{"property": "nucleation of a metal on a surface: a small cluster", "metal": "Nb", "atoms": 3, "substrate": "monolayer 1T-SnS₂", "series": ["Nb clusters on monolayer 1T-SnS₂, by the number of atoms", "Clusters of 3 atoms on monolayer 1T-SnS₂, by the metal", "Clusters of 3 Nb atoms, by the substrate"], "slab": "It's one free-standing layer. Its cell has 48 atoms.", "method": "Plane-wave PAW DFT, with a dipole correction, a 2×2 k-mesh and 0.03 eV of Gaussian smearing, from which the energies are extrapolated to none. r²SCAN+rVV10 (cutoff 450 eV) chose the structures. PBEsol (420 eV) and rev-vdW-DF2 (420 eV) relaxed those again wherever they give a value, with no wider search. Each of these has its own lattice constant. In the DFT code each final energy had a search for lower electronic states with collinear spins, which doesn't try every magnetic order. There is no spin–orbit, zero-point or thermal term, and no vibrations were calculated. The free atom is in each method's lowest state, which needn't be the real atom's.", "search": "The learned potentials PET-MAD-S v1.6.0 and PET-OMat-S v1.0.0 (with D3) and a third one relaxed 530 random, grown and altered starts, and any that split or came within 4.3 Å of its periodic image was dropped. r²SCAN+rVV10 at 450 eV on a 1×1 k-mesh shifted off Γ began to relax 8 of their low structures, and went on with 1, of which 1 had the full settings. A potential also chose some of the relaxations' steps, but every structure here ends on DFT's own forces (at most 0.06 eV/Å, or 0.08 in the other relaxed methods). The lone adatom was relaxed from a structure that another search had found.", "definitions": "On the learned potentials most of this metal's clusters break bonds of this surface, so flat and heaped ones aren't compared. The energies are of the lowest structure that was met by relaxing clusters onto the surface, and include any reaction, so the binding against free atoms is only a lower bound. A positive binding is a gain.", "known_errors": "This method missed our own marks against measurements. In r²SCAN+rVV10, dimers' binding on metals had a median error of 47% (0.09 eV; always guessing the measured median gives 34%), too strong in 6 of 14, with the right sign in 10 of 11 changes over 0.1 eV. Lone atoms' binding, nearly all on metals, had a median error of 26% (0.53 eV; always guessing the measured median gives 15%), too strong in 21 of 26, with the right sign in 48 of 62 changes over 0.1 eV. Whether the flat cluster of six is the lower gave the observed wetting in 50 of 59 pairs, and wrongly said 'wets' in 9 and 'does not wet' in 0, while guessing that metals alone are wetted gets 50. No nitride, silica or passivated face was among these. A search of twice the effort from another seed, on 5 random pairs of this sort, ended over 0.1 eV lower for 3 of 10 structures and as much higher for 1 (by at most 0.6 eV, or 4% of that one's binding against free atoms).", "doubts": ["Some of these results are doubtful; see the notes after them."], "energies_eV": {"binding per atom, against lone adatoms": {"r²SCAN+rVV10": 1.2, "PBEsol": 1.2, "rev-vdW-DF2": 1.35}, "energy per atom over the bulk metal": {"r²SCAN+rVV10": -0.21, "PBEsol": -0.35, "rev-vdW-DF2": -0.73}, "binding per atom, against free atoms": {"r²SCAN+rVV10": 6.97, "PBEsol": 8.05, "rev-vdW-DF2": 8.08}}, "agreement_on_the_sign": {"binding per atom, against lone adatoms": "all 3 methods agree"}, "structures_in_r²SCAN+rVV10": {"surface_cell_ang": [[14.62, 0.0], [7.31, 12.66]], "lowest": {"shape": "planar", "distances_between_neighbours_ang": [3.13, 3.19, 3.22], "each_atom's_nearest_in_the_slab_ang": ["S 2.30, S 2.38, S 2.41, S 2.44, S 2.63", "S 2.28, S 2.34, S 2.39, S 2.47", "S 2.32, S 2.35, S 2.41, S 2.45"], "heights_over_the_clean_slab's_highest_atom_but_H_ang": [0.22, 0.14, 0.25], "slab_bonds_parted": {"S–Sn": 14}, "largest_move_of_a_slab_atom_but_H_ang": 2.95, "bader_charge_e": 5.21, "atoms'_Hirshfeld_moments_muB": [0.2, 0.0, 0.5], "moment_of_the_cell_muB": 1.0, "highest_filled_and_lowest_empty_level_on_the_mesh_from_the_vacuum_eV": [-5.58, -5.34], "binding_within_the_cluster_lifted_off_and_frozen_eV": 3.53, "binding_of_that_frozen_cluster_to_the_slab_eV": 17.36, "distance_to_its_periodic_image_ang": 11.7, "atoms_from_its_middle_ang": ["Nb -1.82 -0.24 0.02", "Nb 0.65 1.69 -0.06", "Nb 1.17 -1.45 0.05"], "nearest_slab_atoms_ang": ["S -1.19 1.74 1.29", "S -0.90 -1.94 1.27", "S 2.12 0.31 1.21", "S 1.40 3.90 0.11", "S 2.12 -3.49 0.74", "S -4.02 0.37 0.70", "S -0.01 -0.14 -1.58", "S -3.05 -1.46 -1.96", "S 3.05 -1.41 -1.95", "Sn 0.01 2.31 -2.88", "Sn 0.03 -3.62 -1.87", "Sn 3.45 2.33 -1.77"]}}, "lone_adatom": {"binding_against_the_free_atom_eV": {"r²SCAN+rVV10": 5.77, "PBEsol": 6.86, "rev-vdW-DF2": 6.72}, "in_r²SCAN+rVV10": {"each_atom's_nearest_in_the_slab_ang": ["S 2.34, S 2.34, S 2.34"], "heights_over_the_clean_slab's_highest_atom_but_H_ang": [-0.06], "largest_move_of_a_slab_atom_but_H_ang": 0.68, "bader_charge_e": 1.48, "atoms'_Hirshfeld_moments_muB": [0.3], "moment_of_the_cell_muB": 1.0, "highest_filled_and_lowest_empty_level_on_the_mesh_from_the_vacuum_eV": [-6.37, -5.53]}}, "free_atom's_unpaired_electrons": {"r²SCAN+rVV10": 5.0, "PBEsol": 5.0, "rev-vdW-DF2": 5.0, "HSE06+D3(BJ)": 5.0}, "bulk_metal_cohesive_energy_eV": {"r²SCAN+rVV10": 6.76, "PBEsol": 7.7, "rev-vdW-DF2": 7.34}, "clean_slab_in_r²SCAN+rVV10": {"band_edges_from_the_vacuum_on_a_3x3_mesh_through_Gamma_eV": [-7.12, -5.16]}, "other_runs": "Those of the lone adatom, the clean slab and the other references are in this pair's record of two atoms, and each smaller cluster's in its own.", "notes_on_the_results": {"doubts": ["On the learned potentials, bonds of the slab parted under 58% of the clusters of four that were let down on it. Such structures are many, so a lower one may well have been missed, for the lone adatom too.", "The program questioned the state or energy of the free atom in PBEsol (fractionally_occupied_shell) and the free atom in rev-vdW-DF2 (fractionally_occupied_shell)."]}, "run_times": ["relaxations with a learned potential, and not DFT, 2 runs (51 atoms): 6 to 12 s each on one shared H100.", "search for a cluster's structures on the learned potential PET-MAD-S v1.6.0 (51 atoms): 340 s on 8 vCPUs (Intel Xeon).", "search for a cluster's structures on the learned potential PET-OMat-S v1.0.0 (51 atoms): 343 s on 8 vCPUs (Intel Xeon).", "r²SCAN+rVV10 points of a first look at a cluster, in the DFT code, 5 runs (51 atoms): 13 to 18 s each on one H100.", "r²SCAN+rVV10 points of a first look at a cluster (first steps chosen on PET-MAD-S v1.6.0, corrected to them), in the DFT code, 2 runs (51 atoms): 27 to 28 s each on one H100.", "r²SCAN+rVV10 points of a first look at a cluster (first steps chosen on PET-OMat-S v1.0.0, corrected to them), in the DFT code (51 atoms): 28 s on one H100.", "r²SCAN+rVV10 points that relax a cluster (first steps chosen on PET-OMat-S v1.0.0, corrected to them), in the DFT code (51 atoms): 21 s on one H100.", "r²SCAN+rVV10 points that relax a cluster, with the search for lower states (first steps chosen on PET-OMat-S v1.0.0, corrected to them), in the DFT code (51 atoms): 25 s on one H100.", "PBEsol points that relax a cluster, with the search for lower states (first steps chosen on PET-OMat-S v1.0.0, corrected to them), in the DFT code (51 atoms): 22 s on one H100.", "rev-vdW-DF2 points that relax a cluster, with the search for lower states (first steps chosen on PET-OMat-S v1.0.0, corrected to them), in the DFT code (51 atoms): 28 s on one H100.", "r²SCAN+rVV10 single points of a cluster lifted off its slab, with the search for lower states, in the DFT code (3 atoms): 25 s on one H100."]}